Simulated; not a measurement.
{"title": "Diffusion of Nb through Ta₂C, as an interstitial", "series": ["Guests in Ta₂C, between the sites", "Nb in conducting carbides, between the sites"], "method": "Plane-wave PAW DFT in our DFT code, in a neutral periodic cell of the ideal crystal, of fixed size, at 0 K, with no zero-point energy or spin–orbit coupling. The learned potential PET-OMat-S 1.0 proposed starting structures, and gives none of the values. r²SCAN relaxed them with quicker settings: a 2×2×2 k-mesh, a smearing of 0.2 eV, coarser grids, larger cores for a host's late metals, and plane waves that fade out around 390 eV. r²SCAN's energies are single points at those structures, on a 6×6×6 mesh (interpolated from a coarser one) with that cutoff at 390 eV and a search for lower electronic and magnetic states, and are extrapolated from a smearing of 0.1 eV to none. PBEsol, RPBE and optB86b-vdW gave single points on the coarse mesh, with spin only where r²SCAN has moments and with those structures stretched to each one's own lattice, and take r²SCAN's correction for the mesh. Tantalum has 13 valence electrons.", "search": "The potential found 25 forms and tried 74 paths between them. r²SCAN then made 37 relaxations, screened the saddles that could matter by single points, and made 16 climbing-image elastic bands, from bent starts. No saddle's vibrations were calculated. The search lets the guest push out a host atom that stays near, but adds no other defect to the ideal crystal. This is diffusion through the perfect lattice, while in a real film grain boundaries are often much faster.", "definitions": "The migration barrier is the highest saddle of the lowest path found on which the guest can travel without end, over the defect's lowest form. The highest saddle over the guest's own element is the solution energy plus the barrier. The guest comes from body-centred cubic Nb. The host's formation energy takes its carbon from diamond. A relaxation volume is by how much the defect would swell the crystal at a fixed shape (which the bulk modulus also assumes), and directions are on the conventional cell's three axes.", "known_errors": "Interstitials' barriers in compounds haven't been checked against measurements. In tests, a final mesh 1.6 times as dense moved 9 barriers by 0.01 eV on average (0.4% of their size, and 0.03 eV at most), and 21 vacancies' formation energies by 0.03 eV on average (1.4% of their size, and 0.13 eV at most). Cells of twice the size moved 14 barriers by 0.09 eV on average (3.0% of their size, and 0.39 eV at most), and 12 vacancies' formation energies by 0.07 eV on average (2.3% of their size, and 0.29 eV at most). VASP in our DFT code's place moved 7 barriers by 0.01 eV on average (0.3% of their size, and 0.02 eV at most), and 4 vacancies' formation energies by 0.01 eV on average (0.3% of their size, and 0.02 eV at most). The search can miss a lower path or form. Of 53 routes that a test searched again, twice as hard and with other potentials, 4 ended with a saddle or a resting form over 0.1 eV lower, and 2 with one that much higher, by up to 23% of the barrier. ", "doubts": ["Some of these results are doubtful; see the notes after them."], "host": {"name": "Ta₂C", "structure": "anti-CdI₂ type", "space_group": "P-3m1 (164)", "r²SCAN lattice constants, Å": [3.11, 3.11, 4.942], "r²SCAN bulk modulus, GPa": 270, "supercell": "108 sites, at least 11.85 Å from their images", "formation energy, eV per atom": {"r²SCAN": -0.73, "PBEsol": -0.67, "RPBE": -0.66, "optB86b-vdW": -0.66}, "r²SCAN mean Bader charges, e": {"Ta": 1.0, "C": -2.01}, "r²SCAN chemical potentials, in eV from the pure elements'": {"Ta-rich": {"Ta": 0.0, "C": -2.19}, "C-rich": {"Ta": -1.1, "C": 0.0}}}, "values": {"migration barrier, eV": {"r²SCAN": 2.6, "PBEsol": 2.88, "RPBE": 2.49, "optB86b-vdW": 2.75}, "solution energy, eV": {"r²SCAN": 8.56, "PBEsol": 7.86, "RPBE": 8.14, "optB86b-vdW": 7.87}, "highest saddle over the guest's own element, eV": {"r²SCAN": 11.17, "PBEsol": 10.74, "RPBE": 10.63, "optB86b-vdW": 10.62}, "directions": "That barrier is for travel within the (0 0 1) plane or any equivalent.", "migration barrier in all three dimensions, eV": {"r²SCAN": 3.22, "PBEsol": 3.17, "RPBE": 2.92, "optB86b-vdW": 3.08}, "agreement": "r²SCAN, PBEsol, RPBE and optB86b-vdW put the migration barrier from 2.49 to 2.88 eV, a spread of 15% of r²SCAN's value."}, "rates": {"about": "Each is log₁₀ of a rate in s⁻¹, as ν exp(−E/kT) with that functional's energy. ν is 3.2 THz, the frequency in a sine-shaped well of the limiting hop's r²SCAN height, length and mass. That leaves out the entropy and the number of equivalent hops, which can add two or more decades, and an error of 0.1 eV is 0.75 decades at 400 °C.", "one interstitial's passages over the highest saddle": {"100 °C": {"r²SCAN": -22.6, "PBEsol": -26.3, "RPBE": -21.2, "optB86b-vdW": -24.6}, "400 °C": {"r²SCAN": -7.0, "PBEsol": -9.0, "RPBE": -6.2, "optB86b-vdW": -8.1}, "800 °C": {"r²SCAN": 0.3, "PBEsol": -1.0, "RPBE": 0.8, "optB86b-vdW": -0.4}}}, "the lowest form, in r²SCAN": {"form": "The guest lies off the sites, 2.17 Å from the nearest.", "guest's nearest atoms' distances, Å": {"C": [2.41, 2.41], "Ta": [2.44, 2.44, 2.44, 2.44, 2.44, 2.44]}, "guest's Bader charge, e": -0.64, "guest's Bader volume, Å³": 16.3, "guest's moment, μB": 0.0, "relaxation volume, Å³": 24.3, "atoms around the guest (x y z from it, Å)": "C 0.00 0.00 -2.41; C 0.00 0.00 2.41; Ta -1.76 -1.02 -1.35; Ta 1.76 -1.02 -1.35; Ta 1.76 1.01 1.35; Ta 0.00 2.03 -1.35; Ta -1.76 1.01 1.35; Ta 0.00 -2.03 1.35"}, "the highest saddle, in r²SCAN": {"on a hop in which": "the guest moves 2.15 Å and an atom of Ta moves 2.13 Å", "guest's nearest atoms' distances, Å": {"C": [2.08, 2.62], "Ta": [2.26, 2.36, 2.54]}, "guest's Bader charge, e": 0.01, "guest's Bader volume, Å³": 15.2, "guest's moment, μB": 0.0, "relaxation volume, Å³": 26.1, "atoms around the guest (x y z from it, Å)": "C -0.49 0.93 1.79; Ta -1.08 -1.98 0.19; Ta 1.25 1.95 0.45; Ta 1.17 -0.17 -2.24; C 0.93 -1.89 1.55; Ta -2.06 1.73 0.44; Ta 2.62 -1.00 0.38; Ta -2.03 -0.16 -2.09; Ta 1.05 -0.12 2.89; C 2.65 0.79 1.67; Ta -0.48 2.49 -2.03; C -0.48 0.74 -3.37"}, "path": {"about": "Energies here are r²SCAN's with the quicker settings, over form A, which is the lowest with the final ones. These hops can be repeated without end, and each round advances the guest by 3.11 Å along [1 1 0] on average.", "forms": {"A": {"energy, eV": 0.0, "form": "The guest lies off the sites, 2.17 Å from the nearest."}, "B": {"energy, eV": 0.37, "form": "The guest is on a site of Ta, 0.27 Å from its centre. An atom of Ta (2.4 Å from the guest) lies off the sites, 2.41 Å from an atom of C."}}, "hops": [{"from": "A", "to": "B", "in which": "the guest moves 2.15 Å and an atom of Ta moves 2.13 Å", "top, eV": 2.57}, {"from": "B", "to": "A", "in which": "the guest moves 2.15 Å and an atom of Ta moves 2.13 Å", "top, eV": 2.57}]}, "notes_on_the_results": {"doubts": ["With the quicker settings r²SCAN also found a structure 0.21 eV under the lowest interstitial, in which the defect has come apart or disordered the host. It isn't counted."]}, "run_times": ["r²SCAN relaxation of the perfect supercell, in our DFT code (108 atoms): 64 s on 16 vCPUs (AMD EPYC).", "r²SCAN single points at the full cutoff, on the fine mesh with a search for lower electronic states, and on the coarse mesh, in our DFT code (108 atoms): 641 s on 16 vCPUs (AMD EPYC).", "single points in PBEsol, RPBE, optB86b-vdW, in our DFT code (108 atoms): 114 s on 8 vCPUs (AMD EPYC).", "relaxations of a reference crystal or molecule in each functional, in our DFT code, 8 runs (1 to 8 atoms): 4 to 23 s each on 8 vCPUs (AMD EPYC).", "a search for forms and paths with the learned potential PET-OMat-S 1.0, which only proposes structures, 2 runs (109 atoms): 851 to 1,633 s each on 8 vCPUs (AMD EPYC, Intel Xeon).", "a stretch of the search for the lowest path, which is many r²SCAN relaxations and elastic bands, in our DFT code (109 atoms): 760 s on one H100.", "r²SCAN single points at the full cutoff, on the fine mesh with a search for lower electronic states, and on the coarse mesh, in our DFT code, 4 runs (109 atoms): 29 to 35 s each on one H100.", "single points in PBEsol, RPBE, optB86b-vdW, in our DFT code (109 atoms): 26 s on one H100."]}